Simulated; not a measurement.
{"formula": "K2ZrAs2S6", "space_group": "P-3", "property": "effective masses", "method": {"name": "r²SCAN+rVV10 without spin–orbit coupling or phonons, as the bare bands' conductivity masses, averaged over each edge's carriers at 300 K", "program": "The DFT code and BoltzTraP2 26.3.1", "known_error": "In our tests against HSE06 with spin–orbit coupling, r²SCAN's mean masses were 8% off for the electrons of 12 semiconductors and 13% off for the holes of nine, which were mostly too light."}, "notes": ["A carrier's mass is the harmonic mean over directions.", "The distance to the next band is the least at one k-point, among the states within 0.1 eV of the edge.", "Coordinates of k are in the reciprocal axes of the conventional cell.", "The remaining notes are on the crystal's structure and ground state.", "The gap in r²SCAN+rVV10 is typically 20 to 30% too narrow, by our tests."], "values": {"electron_mass_mₑ": 1.6, "electron_masses_by_direction_mₑ": {"in the ab plane": 1.2, "along c": 7.0}, "electron_density_of_states_mass_mₑ": 6.9, "effective_density_of_conduction_states_at_300_K_per_cm3": 4.5e+20, "conduction_bottom_at": "M", "distance_to_the_next_conduction_band_eV": 0.48, "hole_mass_mₑ": 1.6, "hole_masses_by_direction_mₑ": {"in the ab plane": 1.1, "along c": 5.3}, "hole_density_of_states_mass_mₑ": 5.7, "effective_density_of_valence_states_at_300_K_per_cm3": 3.5e+20, "valence_top_at": "near k = (0.39, −0.18, 0.35)", "distance_to_the_next_valence_band_eV": 0.23}, "structure": {"cell": {"a": 6.74, "c": 7.108}, "sites": [["K", "2d", "1/3", "2/3", 0.413], ["Zr", "1a", 0, 0, 0], ["As", "2d", "1/3", "2/3", 0.9359], ["S", "6g", 0.0955, 0.3388, 0.7787]], "relaxed_in": "r²SCAN+rVV10", "starting_structure": "a guess, made by putting other elements into another crystal's structure, and relaxing or resizing it with learned potentials"}, "ground_state": {"method": "r²SCAN+rVV10", "program": "dft", "energy_above_hull_meV_per_atom": 0, "magnetic_order": "none"}, "run_times": {"this_property": ["r²SCAN+rVV10 single point with band energies, 5 runs (11 atoms, 4×4×4 k-mesh): from 6 s (bands at 36 k-points) to 14 s (bands at 320 k-points) on 16 vCPUs, summing to 54 s.", "r²SCAN+rVV10 single point with band energies, 2 runs (11 atoms, 4×4×4 k-mesh): 10 s (bands at 1 k-point) and 11 s (bands at 26 k-points) on 4 vCPUs.", "BoltzTraP2, band interpolation and Boltzmann transport (11 atoms, 4 bands, 549 irreducible k-points): 17 s on 4 vCPUs (AMD EPYC).", "Together these used 17 vCPU-minutes."]}}